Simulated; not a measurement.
{"material": "Cmcm TiSi₂(010) on Fd-3m Ge(100)", "family": "metals on semiconductors and insulators", "design": {"substrate": "Ge", "film": "TiSi2 Cmcm", "fit": 1}, "method": "One abrupt interface between two stoichiometric slabs in vacuum, at 0 K, with the film strained to the substrate. Indices are on the axes of each space group's standard setting. Each crystal was relaxed beforehand in r²SCAN+rVV10 in VASP. The learned potential PET-MAD ranked its faces and endings, and with D3 chose the arrangement, and but for magnetic metals and some other magnets set the film's thinning and inner displacements and each slab's far face, which DFT holds as they are. r²SCAN+rVV10 in our DFT code (PAW, 480 eV, dipole correction) relaxed up to 6 Å on each side of the interface, and the same atoms of each slab alone, for up to three pairs of endings. The values are those of the pair with the highest work of separation less the cost of its two cuts, which is the potential's less what the bare slabs gain in DFT. Band edges are those of the unstrained bulk crystals in HSE06, plus any spin–orbit shift from r²SCAN in VASP, lined up by the atoms' potentials in each slab's middle, and followed to the interface along any field there.", "check_against_measurements": {"summary": "The barriers were compared with published measurements on 249 pairs, whatever face was measured and with a pair's two barriers related by its measured gap, and were 0.45 eV off for electrons and 0.53 for holes (root mean square), with the largest misses on wide gaps. Their differences between two substrates under one metal beat predicting none, though for electrons only narrowly without the gaps of over 5 eV, but those between two metals on one substrate didn't: they were 0.44 eV off against 0.38, though 70% of those measured at 0.2 eV or more had the right sign. The works were compared with those of 62 pairs, mostly from liquid drops on ceramics or glass and then raised by 28% (the median by which the solid metals' calculated surface energies exceed their liquids' measured surface tensions), and were 0.76 J/m² too high on average, most of all on nitrides, SiC and diamond, and their differences were worse than predicting none (1.04 against 0.54 J/m²). The dipole is unchecked. Where two metals' barriers were calculated to differ by 0.65 eV or more, the measured difference was typically a third of that, so a ranking of metals is the calculation's, and may not hold in real contacts. The 25 electron barriers that were calculated at 0.6 eV or less, with 1.5 eV or more for holes, were 0.5 eV too low on average. About a fifth of the library was added after this comparison: most of its magnets, ordered alloys and semimetals, every crystal of over 24 atoms, and those with Pr, Nd or a noble gas. Eleven electron barriers with those metals, seven of them Cr's, were then 0.77 eV off, or 0.43 without Cr on BN, which was 2.2 eV too low. Three more were stopped unfinished.", "properties": {"electron barrier": {"bar": "missed, with an error in a change of substrate of 0.63 eV, against a bar of 0.40 and 1.31 for predicting no change", "least_change_taken_as_resolved": "0.65 eV"}, "hole barrier": {"bar": "missed, with an error in a change of substrate of 0.80 eV, against a bar of 0.40 and 1.71 for predicting no change", "least_change_taken_as_resolved": "0.8 eV"}}, "failed": {"a barrier's change between two metals on one substrate": "an error of 0.44 eV, against a bar of 0.40 and 0.38 for predicting no change", "work of separation": "an error in a change of 1.04 J/m², against a bar of 0.45 and 0.54 for predicting no change"}}, "known_limit": "Against measurements of liquid metals on crystals with a gap, this method's works of separation did worse than predicting no change. They are those of ideal, clean faces, and can be many times the measured ones, above all on diamond, SiC and nitrides. Our DFT code often warns that a k-mesh, which is shifted off Γ, lacks the crystal's symmetry. For 107 bulk crystals with that warning, the HSE06 gaps were within 0.1 eV of VASP's. Its effect on the slabs is untested.", "warnings": ["Nothing tests how far the two crystals would react in time, or whether this interface could be grown. Other faces, endings or oxygen contents can give very different values."], "substrate": {"formula": "Ge", "space_group": "Fd-3m", "lattice_lengths_A": [5.658, 5.658, 5.658], "face": "(100)", "cells_in_the_ending": 1, "outer_planes_before_relaxing": "Ge, Ge at 1.4 Å, Ge at 2.8 Å", "hse06_gap_eV": 0.67, "r2scan_rvv10_gap_without_spin_orbit_coupling_eV": 0.44, "spin_orbit_coupling_included": true, "bare_ionisation_energy_eV": 4.55, "bare_electron_affinity_eV": 3.88}, "film": {"formula": "TiSi2", "space_group": "Cmcm", "lattice_lengths_A": [3.522, 13.501, 3.563], "face": "(010)", "cells_in_the_ending": 1, "outer_planes_before_relaxing": "Ti, Si at 0.6 Å, Si at 2.2 Å, Ti at 2.8 Å", "on_the_relaxed_bare_face": "each element's outermost atom lies at a depth of 0.0 Å for Ti and 0.2 Å for Si", "note": "The lattice lengths are the unstrained crystal's, and the bare levels the strained film's.", "bare_work_function_eV": 3.69}, "fit": "5 cells of TiSi₂(010) on 4 of Ge(100), with [201] along [011], in 64.0 Å² and 132 atoms; the film is strained by +1.6% and +0.4% in the plane and −0.4% along its normal", "values": {"electron_barrier_eV": 0.54, "hole_barrier_eV": 0.13, "work_of_separation_J_per_m2": 1.98, "shortest_distance_across_A": 2.54, "interface_dipole_eV": -0.73}, "standard_errors": {}, "definitions": {"electron_barrier_eV": "The substrate's conduction edge less the Fermi level.", "hole_barrier_eV": "The Fermi level less the substrate's valence edge.", "work_of_separation_J_per_m2": "The energy to part the interface into two relaxed slabs, with the film still strained.", "shortest_distance_across_A": "The shortest distance between an atom of the substrate and one of the film.", "interface_dipole_eV": "How far joining raises the film's levels against the substrate's, from where a common vacuum level puts them."}, "search": ["the learned potential PET-MAD, with D3's dispersion, relaxed 40 placings of 3 pairs of endings, and has a work of separation of 2.05 J/m² for this one", "Ge ends, before relaxing and in one cell of its face, in Ge, Ge at 1.4 Å, Ge at 2.8 Å", "TiSi₂ ends, before relaxing and in one cell of its face, in Ti, Si at 0.6 Å, Si at 2.2 Å, Ti at 2.8 Å", "the far face of Ge, away from the interface, is capped with hydrogen, which the count of atoms includes"], "other_endings": ["in the same DFT with TiSi₂ ending in Si, Ti at 0.6 Å, Si₂ at 2.6 Å, which ranks 0.24 J/m² behind: electron barrier 0.61 eV, hole barrier 0.06 eV, dipole −0.23 eV and work of separation 1.66 J/m², with a bare work function of 4.26 eV for TiSi₂ and Si–Ge nearest across (its joined cell's furthest atom, of Ge, moved 0.69 Å)", "in the same DFT with TiSi₂ ending in Si₂, Ti at 2.0 Å, Si at 2.6 Å, which ranks 0.45 J/m² behind: electron barrier 0.58 eV, hole barrier 0.09 eV, dipole +0.82 eV and work of separation 1.55 J/m², with a bare work function of 5.29 eV for TiSi₂ and Si–Ge nearest across (its joined cell's furthest atom, of Ge, moved 0.83 Å)"], "bonding": "shortest distance across 2.54 Å (Ti–Ge, the film's atom first); contacts within 1.17 times their covalent radii and 0.7 Å of both atoms' shortest: Ti–Ge 12.5 per nm² at 2.54–3.01 Å", "structure": {"cell_A": [[8.002, 0.0, 0.0], [0.0, 8.002, 0.0], [0.0, 0.0, 50.4]], "symbols": "Ge Ge Ge Ge Ge Ge Ge Ge Ge Ge Ge Ge Ge Ge Ge Ge H H Ge Ge Ge Ge Ge Ge Ge Ge Ge Ge Ge Ge Ge Ge Ge Ge H H Ge Ge Ge Ge Ge Ge Ge Ge Ge Ge Ge Ge Ge Ge Ge Ge H H Ge Ge Ge Ge Ge Ge Ge Ge Ge Ge Ge Ge Ge Ge Ge Ge H H Si Si Ti Si Si Ti Si Si Ti Si Si Ti Si Si Ti Si Si Ti Si Si Ti Si Si Ti Si Si Ti Si Si Ti Si Si Ti Si Si Ti Si Si Ti Si Si Ti Si Si Ti Si Si Ti Si Si Ti Si Si Ti Si Si Ti Si Si Ti", "substrate_atoms": 72, "positions_from_the_learned_potential_A": [[0.01, 2.01, 8.42], [0.0, 0.01, 9.8], [2.0, 0.0, 11.2], [2.0, 2.0, 12.63], [-0.0, 2.0, 14.04], [-0.0, 4.0, 15.46], [2.0, 4.0, 16.87], [2.0, 2.0, 18.29], [0.0, 2.0, 19.7], [0.0, 0.0, 21.11], [2.0, -0.0, 22.53], [2.0, 2.0, 23.94], [0.01, 1.98, 25.31], [7.99, 0.1, 26.85], [1.99, 7.98, 28.33], [2.64, 2.02, 29.57], [1.19, 2.02, 7.47], [6.81, 2.01, 7.48], [0.01, 6.01, 8.42], [0.0, 4.01, 9.8], [2.0, 4.01, 11.2], [2.0, 6.01, 12.63], [-0.0, 6.0, 14.04], [-0.0, 8.0, 15.46], [2.0, 8.0, 16.87], [2.0, 6.0, 18.29], [0.0, 6.0, 19.7], [-0.0, 4.0, 21.11], [2.0, 4.0, 22.53], [2.0, 6.0, 23.94], [0.01, 6.04, 25.41], [7.99, 3.94, 26.69], [1.94, 3.98, 28.17], [1.21, 5.94, 29.53], [1.19, 6.02, 7.47], [6.81, 6.01, 7.48], [4.01, 2.01, 8.42], [4.0, 0.01, 9.8], [6.0, 0.0, 11.2], [6.0, 2.0, 12.63], [4.0, 2.0, 14.04], [4.0, 4.0, 15.46], [6.0, 4.0, 16.87], [6.0, 2.0, 18.29], [4.0, 2.0, 19.7], [4.0, -0.0, 21.11], [6.0, -0.0, 22.53], [6.0, 2.0, 23.94], [3.99, 1.96, 25.42], [4.03, 7.91, 26.88], [6.03, 0.02, 28.36], [5.52, 2.18, 29.58], [5.2, 2.02, 7.47], [2.81, 2.01, 7.48], [4.01, 6.01, 8.42], [4.0, 4.01, 9.8], [6.0, 4.01, 11.2], [6.0, 6.01, 12.63], [4.0, 6.0, 14.04], [4.0, 8.0, 15.46], [6.0, 8.0, 16.87], [6.0, 6.0, 18.29], [4.0, 6.0, 19.7], [4.0, 4.0, 21.11], [6.0, 4.0, 22.53], [6.0, 6.0, 23.94], [3.99, 6.01, 25.33], [3.95, 4.05, 26.73], [5.99, 4.0, 28.05], [6.55, 5.86, 29.53], [5.2, 6.02, 7.47], [2.81, 6.01, 7.48], [1.24, 6.18, 42.93], [2.04, 3.79, 42.91], [2.84, 5.39, 40.9], [0.44, 4.59, 40.43], [4.44, 4.59, 38.81], [2.04, 3.79, 38.21], [2.84, 5.39, 36.25], [0.44, 4.59, 36.23], [1.24, 6.2, 34.27], [2.04, 3.79, 33.61], [2.85, 5.37, 31.93], [3.7, 2.93, 31.66], [7.64, 2.98, 42.93], [0.44, 0.59, 42.91], [1.24, 2.19, 40.9], [6.84, 1.39, 40.43], [2.84, 1.39, 38.81], [0.44, 0.59, 38.21], [1.25, 2.19, 36.26], [6.85, 1.39, 36.23], [7.66, 3.0, 34.29], [0.45, 0.62, 33.64], [1.22, 2.21, 31.95], [2.02, 7.79, 31.52], [6.04, 7.78, 42.93], [6.84, 5.39, 42.91], [7.64, 6.99, 40.9], [5.24, 6.19, 40.43], [1.24, 6.19, 38.81], [6.84, 5.39, 38.21], [7.64, 6.99, 36.26], [5.24, 6.19, 36.23], [6.04, 7.79, 34.3], [6.84, 5.39, 33.68], [7.63, 7.03, 32.07], [0.4, 4.65, 31.62], [4.44, 4.58, 42.93], [5.24, 2.19, 42.91], [6.04, 3.79, 40.9], [3.64, 2.99, 40.43], [7.64, 2.99, 38.81], [5.24, 2.19, 38.21], [6.04, 3.79, 36.26], [3.64, 2.99, 36.23], [4.43, 4.58, 34.29], [5.26, 2.18, 33.66], [6.06, 3.78, 32.03], [6.81, 1.39, 31.66], [2.84, 1.38, 42.93], [3.64, 6.99, 42.91], [4.44, 0.59, 40.9], [2.04, 7.79, 40.43], [6.04, 7.79, 38.81], [3.64, 6.99, 38.21], [4.44, 0.59, 36.26], [2.04, 7.79, 36.23], [2.83, 1.38, 34.27], [3.62, 6.96, 33.65], [4.44, 0.54, 32.05], [5.26, 6.16, 31.71]], "relaxed_positions_A": [[0.01, 2.01, 8.42], [0.0, 0.01, 9.8], [2.0, 0.0, 11.2], [2.0, 2.0, 12.63], [0.0, 2.0, 14.04], [0.0, 4.0, 15.46], [2.0, 4.0, 16.87], [2.0, 2.0, 18.29], [0.0, 2.0, 19.7], [0.0, 0.0, 21.11], [2.0, 0.0, 22.53], [2.0, 2.0, 23.94], [0.01, 1.98, 25.31], [7.96, 0.09, 26.84], [2.0, 7.98, 28.26], [2.63, 1.97, 29.58], [1.19, 2.02, 7.47], [6.81, 2.01, 7.48], [0.01, 6.01, 8.42], [0.0, 4.01, 9.8], [2.0, 4.01, 11.2], [2.0, 6.01, 12.63], [0.0, 6.0, 14.04], [0.0, 8.0, 15.46], [2.0, 8.0, 16.87], [2.0, 6.0, 18.29], [0.0, 6.0, 19.7], [0.0, 4.0, 21.11], [2.0, 4.0, 22.53], [2.0, 6.0, 23.94], [0.0, 6.03, 25.42], [8.0, 3.93, 26.72], [1.95, 3.98, 28.22], [1.25, 5.99, 29.54], [1.19, 6.02, 7.47], [6.81, 6.01, 7.48], [4.01, 2.01, 8.42], [4.0, 0.01, 9.8], [6.0, 0.0, 11.2], [6.0, 2.0, 12.63], [4.0, 2.0, 14.04], [4.0, 4.0, 15.46], [6.0, 4.0, 16.87], [6.0, 2.0, 18.29], [4.0, 2.0, 19.7], [4.0, 0.0, 21.11], [6.0, 0.0, 22.53], [6.0, 2.0, 23.94], [3.99, 1.97, 25.43], [4.05, 7.91, 26.86], [6.02, 0.03, 28.39], [5.45, 2.19, 29.61], [5.2, 2.02, 7.47], [2.81, 2.01, 7.48], [4.01, 6.01, 8.42], [4.0, 4.01, 9.8], [6.0, 4.01, 11.2], [6.0, 6.01, 12.63], [4.0, 6.0, 14.04], [4.0, 8.0, 15.46], [6.0, 8.0, 16.87], [6.0, 6.0, 18.29], [4.0, 6.0, 19.7], [4.0, 4.0, 21.11], [6.0, 4.0, 22.53], [6.0, 6.0, 23.94], [3.99, 6.01, 25.33], [3.96, 4.05, 26.76], [5.99, 4.01, 28.08], [6.65, 5.86, 29.53], [5.2, 6.02, 7.47], [2.81, 6.01, 7.48], [1.24, 6.19, 42.97], [2.04, 3.8, 42.95], [2.84, 5.4, 40.95], [0.44, 4.6, 40.47], [4.44, 4.6, 38.85], [2.04, 3.8, 38.25], [2.84, 5.4, 36.28], [0.45, 4.6, 36.26], [1.24, 6.19, 34.29], [2.04, 3.8, 33.63], [2.87, 5.37, 31.95], [3.7, 2.97, 31.66], [7.64, 2.99, 42.97], [0.44, 0.6, 42.95], [1.24, 2.2, 40.95], [6.84, 1.4, 40.47], [2.84, 1.4, 38.85], [0.44, 0.6, 38.25], [1.24, 2.2, 36.28], [6.84, 1.39, 36.26], [7.66, 3.01, 34.31], [0.46, 0.63, 33.65], [1.21, 2.22, 31.96], [2.03, 7.8, 31.58], [6.04, 7.79, 42.97], [6.84, 5.4, 42.95], [7.64, 7.0, 40.95], [5.24, 6.2, 40.47], [1.24, 6.2, 38.85], [6.84, 5.4, 38.25], [7.64, 7.0, 36.27], [5.24, 6.2, 36.26], [6.04, 7.81, 34.3], [6.83, 5.39, 33.66], [7.63, 7.03, 32.1], [0.42, 4.62, 31.6], [4.44, 4.59, 42.97], [5.24, 2.2, 42.95], [6.04, 3.8, 40.95], [3.64, 3.0, 40.47], [7.64, 3.0, 38.85], [5.24, 2.2, 38.25], [6.05, 3.8, 36.27], [3.64, 3.0, 36.26], [4.42, 4.59, 34.31], [5.26, 2.2, 33.65], [6.06, 3.79, 32.01], [6.84, 1.39, 31.66], [2.84, 1.39, 42.97], [3.64, 7.0, 42.95], [4.44, 0.6, 40.95], [2.04, 7.8, 40.47], [6.04, 7.8, 38.85], [3.64, 7.0, 38.25], [4.44, 0.6, 36.27], [2.04, 7.8, 36.26], [2.84, 1.4, 34.29], [3.62, 6.98, 33.65], [4.45, 0.55, 32.08], [5.24, 6.17, 31.68]], "largest_force_eV_per_A": 0.018}, "run_times": ["structure search with the learned potential PET-MAD and D3 (132 atoms): 246 s on 16 vCPUs (AMD EPYC).", "r²SCAN+rVV10 potentials and edges of a bulk crystal in our DFT code (2 atoms): 3 s on 16 vCPUs (AMD EPYC).", "HSE06 band edges of a bulk crystal in our DFT code (2 atoms): 4 s on 16 vCPUs (AMD EPYC).", "r²SCAN+rVV10 relaxation of a slab in our DFT code, 7 runs (60 to 132 atoms): 23 to 557 s each on 16 vCPUs (AMD EPYC, Intel Xeon).", "r²SCAN+rVV10 single point of a slab in our DFT code, 7 runs (60 to 132 atoms): 21 to 344 s each on 16 vCPUs (AMD EPYC, Intel Xeon)."]}